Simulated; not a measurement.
{"subject": "Diffusion of H as an interstitial along the (11-22) twin boundary of TaN (WC type)", "series": ["Interstitials diffusing along the (11-22) twin boundary of TaN (WC type), in which the moving element changes", "Diffusion of H as an interstitial along grain boundaries of TaN (WC type), in which the boundary changes"], "method": "Plane-wave PAW r²SCAN, at a cutoff of 510 eV, with no spin–orbit coupling, zero-point energy, tunnelling or entropy. The periodic cell has 208 sites and one defect, 9.7 Å from its images. Its size is fixed, as are the atoms at its second boundary, 14.3 Å away. The perfect crystal's cell has 128 sites, and meshes that are about as dense. A learned potential proposed the defect's forms and the hops between them, some of several atoms at once, within about 4.5 Å of the boundary. An optimiser of ours then relaxed on r²SCAN's forces the forms that might be lowest, and the forms and saddles of the lowest routes, aiming at 0.03 eV/Å, on 4 k-points and with a Gaussian smearing of 0.25 eV. Those runs had no spin. For some lesser hop it found only a path that stays under the route's top, and no saddle. Hops in which atoms pass from site to site in a ring round the cell were left out. Each relaxed hop was traced from end to end, in steps that move no atom by more than about 0.7 Å, so a short one may have no points but its ends and its top. No frequencies were calculated. Each energy is a single point on 24 k-points, with a search for lower electronic states, extrapolated from a smearing of 0.15 eV. There the program solves a few k-points and interpolates to the rest, and the search's trials take a coarser mesh. The other methods are such single points on r²SCAN's deciding structures, on 24 k-points, scaled to their own volume of TaN: PBEsol (480 eV, lengths × 0.9954) and RPBE (480 eV, lengths × 1.0098). Lengths, charges and moments are r²SCAN's. A route is a chain of hops that carries H on without end, at least partly along the named direction, and its migration barrier is its highest point over that defect's lowest form. Each migration barrier counts from the lowest state in its own cell, so where the boundary binds the mover it can have a higher one than the crystal and still carry more.", "known_errors": "In random cases without a gap, a second search, twice as hard and on another potential, changed the easiest direction's value by 0.03 eV on average (2% of the mean value), and by over 0.1 eV in 4 of 32, and the other direction's by 0.02 eV on average (1% of the mean value), and by over 0.1 eV in 3 of 32. In tests, mostly of metals' grain boundaries, a new search in a cell of about twice the area changed the easiest direction's value by 0.15 eV on average (8% of the mean value), and by over 0.1 eV in 7 of 12, and the other direction's by 0.13 eV on average (6% of the mean value), and by over 0.1 eV in 3 of 11. One ordered boundary or interface at 0 K isn't a real one, which is more disordered and has many routes.", "lab_check": "Too few measurements could be compared to pass or fail our migration barriers in conducting compounds. The mean error of r²SCAN was 1.56 eV for 3 loosely measured activation energies of guests in films of TiN (205% of their size, with all of ours too high). Such measurements disagree widely, and a film may have open gaps between its grains.", "clean_boundary": {"method": "r²SCAN", "crystal": "WC type", "disorientation_deg": 103.69, "energy_J_m2": 2.874, "excess_volume_A": 0.91, "work_of_separation_J_m2": 3.83, "roomiest_hole_radius_A": 2.39, "roomiest_hole_radius_in_the_bulk_A": 1.84, "repeat_in_coincidence_cells": 1, "found_by": "A search of 1,150 trials on interatomic potentials, ranked by the learned PET-MAD, varied the grains' slide, the boundary's number of atoms and its repeat, at the crystal's composition. r²SCAN relaxed the lowest candidates, and this is the lowest of those that ended soundly, or the simplest that ties with it."}, "in_the_perfect_crystal": [{"defect": "H as an interstitial", "searched": {"PET-MAD": {"starts": 31, "forms": 3, "paths": 25}, "r²SCAN": {"forms": 1, "paths": 2, "further_tops_looked_at": 4}}, "forms": [{"form": "A", "H": {"neighbours_A": {"Ta": [1.76, 1.76, 1.76], "N": [2.25, 2.25, 2.25, 2.25, 2.25, 2.25]}, "next_atom_beyond_those_A": 3.35, "Voronoi_volume_A3": 7.1, "Bader_charge_e": -0.49}, "over_the_lowest_form_eV": {"r²SCAN": 0.0}}], "main_hops": [{"hop": 1, "between_forms": ["A", "A"], "atoms_that_move_A": [["H", 2.88]], "H_at_the_top": {"neighbours_A": {"N": [1.1]}, "next_atom_beyond_those_A": 2.05, "Voronoi_volume_A3": 6.6, "Bader_charge_e": 0.31}, "top_over_its_two_ends_eV": {"r²SCAN": [1.81, 1.81]}, "top_over_the_lowest_form_eV": {"r²SCAN": 1.81}}], "lowest_route_in_any_direction": {"hops_in_a_repeat": 1, "repeat_A": 2.88, "highest_hop": 1, "migration_barrier_eV": {"r²SCAN": 1.81, "PBEsol": 1.55, "RPBE": 1.65}}}], "at_the_boundary": [{"defect": "H as an interstitial", "searched": {"PET-MAD": {"starts": 96, "forms": 12, "paths": 85}, "r²SCAN": {"forms": 4, "paths": 7, "further_tops_looked_at": 4}}, "forms": [{"form": "A", "H": {"height_A": 0.38, "neighbours_A": {"Ta": [1.87, 1.93]}, "next_atom_beyond_those_A": 2.59, "Voronoi_volume_A3": 14.2, "Bader_charge_e": -0.53, "moment_muB": 0.01}, "over_the_lowest_form_eV": {"r²SCAN": 0.0}}, {"form": "B", "H": {"height_A": 0.67, "neighbours_A": {"Ta": [1.86, 1.93]}, "next_atom_beyond_those_A": 2.32, "Voronoi_volume_A3": 12.0, "Bader_charge_e": -0.48, "moment_muB": 0.0}, "over_the_lowest_form_eV": {"r²SCAN": 0.23}}, {"form": "C", "H": {"height_A": 1.23, "neighbours_A": {"Ta": [1.8, 1.93]}, "next_atom_beyond_those_A": 2.15, "Voronoi_volume_A3": 12.1, "Bader_charge_e": -0.53, "moment_muB": 0.0}, "atoms_between_sites": ["H", "N"], "host_atoms_well_off_their_sites": 1, "over_the_lowest_form_eV": {"r²SCAN": 2.29}}], "main_hops": [{"hop": 1, "between_forms": ["A", "A"], "atoms_that_move_A": [["H", 2.34]], "H_at_the_top": {"height_A": 0.0, "neighbours_A": {"Ta": [1.98, 2.16, 2.34], "N": [2.37, 2.45, 2.47]}, "next_atom_beyond_those_A": 3.02, "Voronoi_volume_A3": 14.3, "Bader_charge_e": -0.51, "moment_muB": 0.01}, "top_over_its_two_ends_eV": {"r²SCAN": [0.38, 0.38]}, "top_over_the_lowest_form_eV": {"r²SCAN": 0.38}}, {"hop": 2, "between_forms": ["C", "B"], "atoms_that_move_A": [["H", 2.02], ["N", 1.4]], "H_at_the_top": {"height_A": 0.89, "neighbours_A": {"Ta": [1.72, 2.02], "N": [1.78]}, "next_atom_beyond_those_A": 2.33, "Voronoi_volume_A3": 11.6, "Bader_charge_e": -0.45}, "top_over_its_two_ends_eV": {"r²SCAN": [0.16, 2.23]}, "top_over_the_lowest_form_eV": {"r²SCAN": 2.45}}, {"hop": 3, "between_forms": ["A", "C"], "atoms_that_move_A": [["H", 3.43], ["N", 1.43]], "H_at_the_top": {"height_A": 0.67, "neighbours_A": {"Ta": [1.73, 1.92], "N": [1.82]}, "next_atom_beyond_those_A": 2.35, "Voronoi_volume_A3": 11.7, "Bader_charge_e": -0.48}, "top_over_its_two_ends_eV": {"r²SCAN": [2.49, 0.19]}, "top_over_the_lowest_form_eV": {"r²SCAN": 2.49}}], "lowest_route_along_[1-100]": {"hops_in_a_repeat": 3, "repeat_A": {"[1-100]": 5.09, "[11-2-3]": 0.0}, "highest_hop": 3, "migration_barrier_eV": {"r²SCAN": 2.49, "PBEsol": 2.59, "RPBE": 2.26}}, "lowest_route_along_[11-2-3]": {"hops_in_a_repeat": 2, "repeat_A": {"[1-100]": 0.0, "[11-2-3]": 4.12}, "highest_hop": 1, "migration_barrier_eV": {"r²SCAN": 0.38, "PBEsol": 0.3, "RPBE": 0.35}}}], "result": {"in the perfect crystal": {"migration_barrier_eV": {"r²SCAN": 1.81, "PBEsol": 1.55, "RPBE": 1.65}}, "along [1-100]": {"migration_barrier_eV": {"r²SCAN": 2.49, "PBEsol": 2.59, "RPBE": 2.26}}, "along [11-2-3]": {"migration_barrier_eV": {"r²SCAN": 0.38, "PBEsol": 0.3, "RPBE": 0.35}}, "segregation_energy_eV_negative_if_bound": {"r²SCAN": -1.51, "PBEsol": -1.49, "RPBE": -1.44}, "easiest_top_over_the_lowest_state_in_the_perfect_crystal_eV": {"r²SCAN": -1.14, "PBEsol": -1.19, "RPBE": -1.08}, "easiest_direction_less_the_perfect_crystal_eV": {"r²SCAN": -1.44, "PBEsol": -1.25, "RPBE": -1.3}, "agreement": "The methods agree on the sign. In r²SCAN, PBEsol and RPBE the migration barrier is lower along the boundary. They span 0.19 eV, or 13% of the largest.", "with_the_segregation_energy_counted": {"about": "That difference plus the segregation energy is the change in the activation energy of the flux that this defect carries, while it's dilute and in equilibrium with the perfect crystal. A strongly bound one soon fills its sites, and then gains less. Another defect may carry more.", "easiest_direction_less_the_perfect_crystal_eV": {"r²SCAN": -2.95, "PBEsol": -2.74, "RPBE": -2.74}, "agreement": "The methods agree on the sign. In r²SCAN, PBEsol and RPBE that flux has a lower activation energy along the boundary. They span 0.21 eV, or 7% of the largest."}, "log10_rates": {"about": "The common logarithm of (kT/h) exp(−E/kT), per second, with that migration barrier as E. The prefactor is assumed, and entropies and correlation are left out, so it may be off by a few powers of ten. It's for a defect that is already there.", "at_100_C": {"easiest direction": {"r²SCAN": 7.8, "PBEsol": 8.8, "RPBE": 8.2, "spread": 1.0}, "perfect crystal": {"r²SCAN": -11.6, "PBEsol": -8.0, "RPBE": -9.4, "spread": 3.6}}, "at_400_C": {"easiest direction": {"r²SCAN": 10.3, "PBEsol": 10.9, "RPBE": 10.5, "spread": 0.6}, "perfect crystal": {"r²SCAN": -0.4, "PBEsol": 1.5, "RPBE": 0.8, "spread": 1.9}}}}, "structures": {"of": "H as an interstitial, at the boundary, relaxed in r²SCAN", "cell_A": [[5.0862, 8.2328, 0.0], [-5.0862, 8.2328, 0.0], [0.0, 0.0, 28.5734]], "boundary_at_z_A": 14.29, "symbols": "Ta N Ta Ta N Ta Ta N Ta Ta N Ta Ta N Ta Ta N Ta Ta N Ta Ta N Ta N N Ta N Ta N Ta N Ta N Ta N Ta N Ta Ta N Ta N N Ta N Ta Ta N Ta N N Ta N Ta N Ta N Ta N Ta N Ta N Ta Ta N Ta N N N N Ta N Ta N Ta N Ta N Ta N Ta N Ta Ta N Ta N N Ta N Ta Ta N Ta N N Ta N Ta N Ta N Ta N Ta N Ta N Ta Ta N Ta N N N N Ta N Ta N Ta N Ta N Ta N Ta N Ta Ta N Ta N N Ta N Ta Ta N Ta N N Ta N Ta N Ta N Ta N Ta N Ta N Ta Ta N Ta N N N N Ta N Ta N Ta N Ta N Ta N Ta N Ta Ta N Ta N N Ta N Ta Ta N Ta N N Ta N Ta N Ta N Ta N Ta N Ta N Ta Ta N Ta N N H", "lowest_form_A": [[1.9, 0.88, 0.98], [2.83, 2.82, 1.04], [4.6, 1.99, 1.97], [0.49, 4.05, 26.61], [2.25, 0.76, 27.53], [3.19, 2.94, 27.6], [1.9, 5.0, 0.98], [2.83, 6.94, 1.04], [4.6, 6.11, 1.97], [0.49, 8.16, 26.61], [2.25, 4.88, 27.53], [3.19, 7.05, 27.6], [1.9, 9.11, 0.98], [2.83, 11.05, 1.04], [4.6, 10.22, 1.97], [0.49, 12.28, 26.61], [2.25, 8.99, 27.53], [3.19, 11.17, 27.6], [1.9, 13.23, 0.98], [2.83, 15.17, 1.04], [4.6, 14.34, 1.97], [0.49, 16.4, 26.61], [2.25, 13.11, 27.53], [3.19, 15.29, 27.6], [0.36, 3.99, 2.12], [2.88, 0.92, 3.0], [2.03, 2.99, 3.03], [0.32, 2.0, 4.05], [4.58, 4.07, 4.05], [2.88, 3.04, 5.09], [2.04, 0.99, 5.09], [0.34, 4.1, 6.11], [4.57, 2.04, 6.11], [2.88, 1.03, 7.14], [2.03, 3.09, 7.14], [0.34, 2.08, 8.17], [4.57, 0.02, 8.17], [2.87, 3.13, 9.2], [2.03, 1.07, 9.2], [4.58, 2.11, 10.23], [0.32, 0.06, 10.24], [2.02, 3.18, 11.26], [2.88, 1.13, 11.28], [0.36, 2.19, 12.17], [4.59, 0.07, 12.32], [2.82, 3.33, 13.24], [1.91, 1.17, 13.31], [3.19, 3.24, 15.26], [2.25, 1.31, 15.32], [0.5, 2.12, 16.28], [4.73, 0.13, 16.41], [2.21, 3.19, 17.3], [3.07, 1.13, 17.31], [4.76, 2.12, 18.34], [0.51, 0.05, 18.34], [2.21, 1.07, 19.38], [3.05, 3.13, 19.38], [4.75, 0.02, 20.4], [0.51, 2.08, 20.4], [2.21, 3.09, 21.43], [3.06, 1.03, 21.43], [4.75, 2.04, 22.46], [0.51, 4.1, 22.46], [2.21, 0.99, 23.49], [3.05, 3.05, 23.49], [0.5, 2.01, 24.52], [4.76, 4.06, 24.52], [3.06, 0.93, 25.55], [2.2, 2.98, 25.57], [4.72, 1.93, 26.45], [0.36, 8.1, 2.12], [2.88, 5.04, 3.0], [2.03, 7.11, 3.03], [0.32, 6.12, 4.05], [4.58, 8.18, 4.05], [2.88, 7.16, 5.09], [2.04, 5.11, 5.09], [0.34, 8.21, 6.11], [4.57, 6.16, 6.11], [2.88, 5.15, 7.14], [2.03, 7.2, 7.14], [0.34, 6.2, 8.17], [4.57, 4.14, 8.17], [2.88, 7.25, 9.2], [2.03, 5.19, 9.2], [4.58, 6.23, 10.24], [0.32, 4.17, 10.23], [2.02, 7.3, 11.26], [2.88, 5.25, 11.29], [0.35, 6.3, 12.17], [4.58, 4.18, 12.32], [2.83, 7.47, 13.24], [1.9, 5.33, 13.3], [3.19, 7.36, 15.27], [2.26, 5.42, 15.34], [0.51, 6.26, 16.27], [4.74, 4.25, 16.41], [2.21, 7.31, 17.3], [3.07, 5.24, 17.32], [4.77, 6.23, 18.34], [0.51, 4.17, 18.34], [2.21, 5.19, 19.38], [3.05, 7.24, 19.38], [4.75, 4.14, 20.4], [0.51, 6.19, 20.4], [2.21, 7.2, 21.43], [3.06, 5.15, 21.43], [4.75, 6.16, 22.46], [0.51, 8.22, 22.46], [2.21, 5.1, 23.49], [3.05, 7.16, 23.49], [0.5, 6.12, 24.52], [4.76, 8.18, 24.52], [3.06, 5.05, 25.55], [2.2, 7.1, 25.57], [4.72, 6.04, 26.45], [0.36, 12.22, 2.12], [2.88, 9.16, 3.0], [2.03, 11.22, 3.03], [0.32, 10.23, 4.05], [4.58, 12.3, 4.05], [2.88, 11.28, 5.08], [2.04, 9.22, 5.08], [0.34, 12.33, 6.11], [4.58, 10.27, 6.11], [2.88, 9.26, 7.14], [2.03, 11.32, 7.14], [0.34, 10.31, 8.17], [4.57, 8.25, 8.17], [2.88, 11.36, 9.2], [2.03, 9.3, 9.2], [4.58, 10.34, 10.24], [0.32, 8.29, 10.23], [2.01, 11.42, 11.26], [2.88, 9.37, 11.28], [0.35, 10.42, 12.17], [4.6, 8.31, 12.32], [2.81, 11.58, 13.24], [1.89, 9.41, 13.31], [3.19, 11.46, 15.26], [2.26, 9.53, 15.33], [0.5, 10.36, 16.26], [4.73, 8.36, 16.41], [2.21, 11.42, 17.29], [3.06, 9.36, 17.32], [4.77, 10.35, 18.34], [0.51, 8.29, 18.34], [2.21, 9.31, 19.38], [3.05, 11.36, 19.38], [4.75, 8.25, 20.4], [0.51, 10.31, 20.4], [2.21, 11.32, 21.43], [3.06, 9.26, 21.43], [4.75, 10.27, 22.46], [0.51, 12.33, 22.46], [2.21, 9.22, 23.49], [3.05, 11.28, 23.49], [0.5, 10.24, 24.52], [4.76, 12.29, 24.52], [3.06, 9.16, 25.55], [2.2, 11.22, 25.57], [4.72, 10.16, 26.45], [0.36, 16.34, 2.12], [2.88, 13.27, 3.0], [2.03, 15.34, 3.03], [0.32, 14.35, 4.05], [4.58, 16.42, 4.05], [2.88, 15.39, 5.09], [2.04, 13.34, 5.09], [0.34, 16.45, 6.11], [4.58, 14.39, 6.11], [2.88, 13.38, 7.14], [2.03, 15.44, 7.14], [0.34, 14.43, 8.17], [4.57, 12.37, 8.17], [2.88, 15.48, 9.2], [2.03, 13.42, 9.2], [4.58, 14.46, 10.23], [0.32, 12.41, 10.23], [2.02, 15.53, 11.26], [2.87, 13.48, 11.28], [0.35, 14.54, 12.17], [4.57, 12.43, 12.28], [2.83, 15.7, 13.24], [1.89, 13.53, 13.31], [3.19, 15.59, 15.27], [2.27, 13.64, 15.33], [0.5, 14.48, 16.25], [4.74, 12.47, 16.39], [2.21, 15.54, 17.29], [3.07, 13.47, 17.31], [4.77, 14.47, 18.34], [0.51, 12.4, 18.34], [2.21, 13.42, 19.38], [3.05, 15.48, 19.38], [4.75, 12.37, 20.4], [0.51, 14.43, 20.4], [2.21, 15.44, 21.43], [3.06, 13.38, 21.43], [4.75, 14.39, 22.46], [0.51, 16.45, 22.46], [2.21, 13.34, 23.49], [3.05, 15.4, 23.49], [0.5, 14.36, 24.52], [4.76, 16.41, 24.52], [3.06, 13.28, 25.55], [2.2, 15.33, 25.57], [4.72, 14.28, 26.45], [0.4, 4.28, 13.91]], "top_of_the_easiest_route_A": [[1.9, 0.88, 0.98], [2.83, 2.82, 1.04], [4.6, 1.99, 1.97], [0.49, 4.05, 26.61], [2.25, 0.76, 27.53], [3.19, 2.94, 27.6], [1.9, 5.0, 0.98], [2.83, 6.94, 1.04], [4.6, 6.11, 1.97], [0.49, 8.16, 26.61], [2.25, 4.88, 27.53], [3.19, 7.05, 27.6], [1.9, 9.11, 0.98], [2.83, 11.05, 1.04], [4.6, 10.22, 1.97], [0.49, 12.28, 26.61], [2.25, 8.99, 27.53], [3.19, 11.17, 27.6], [1.9, 13.23, 0.98], [2.83, 15.17, 1.04], [4.6, 14.34, 1.97], [0.49, 16.4, 26.61], [2.25, 13.11, 27.53], [3.19, 15.29, 27.6], [0.36, 3.98, 2.12], [2.88, 0.92, 3.0], [2.03, 2.99, 3.03], [0.32, 2.0, 4.05], [4.58, 4.06, 4.05], [2.88, 3.04, 5.09], [2.04, 0.98, 5.09], [0.34, 4.09, 6.11], [4.57, 2.03, 6.11], [2.88, 1.02, 7.14], [2.03, 3.08, 7.14], [0.33, 2.07, 8.17], [4.57, 0.0, 8.17], [2.87, 3.12, 9.2], [2.03, 1.06, 9.2], [4.57, 2.09, 10.23], [0.32, 0.04, 10.23], [2.01, 3.17, 11.26], [2.87, 1.12, 11.28], [0.35, 2.15, 12.16], [4.59, 0.05, 12.32], [2.82, 3.33, 13.25], [1.92, 1.15, 13.3], [3.19, 3.25, 15.26], [2.26, 1.31, 15.32], [0.52, 2.17, 16.26], [4.73, 0.15, 16.41], [2.21, 3.21, 17.3], [3.07, 1.14, 17.31], [4.77, 2.13, 18.34], [0.51, 0.07, 18.33], [2.21, 1.09, 19.37], [3.06, 3.14, 19.37], [4.75, 0.04, 20.4], [0.52, 2.09, 20.4], [2.21, 3.1, 21.43], [3.06, 1.04, 21.43], [4.75, 2.05, 22.46], [0.51, 4.11, 22.46], [2.21, 0.99, 23.49], [3.05, 3.06, 23.49], [0.5, 2.01, 24.52], [4.76, 4.07, 24.52], [3.06, 0.94, 25.55], [2.2, 2.98, 25.57], [4.73, 1.93, 26.45], [0.36, 8.1, 2.12], [2.88, 5.04, 3.0], [2.03, 7.1, 3.03], [0.32, 6.11, 4.05], [4.58, 8.18, 4.05], [2.88, 7.15, 5.09], [2.04, 5.1, 5.09], [0.34, 8.2, 6.11], [4.57, 6.15, 6.11], [2.88, 5.14, 7.14], [2.03, 7.19, 7.14], [0.33, 6.18, 8.18], [4.57, 4.12, 8.17], [2.87, 7.23, 9.2], [2.03, 5.17, 9.2], [4.57, 6.21, 10.23], [0.32, 4.16, 10.24], [2.02, 7.29, 11.26], [2.87, 5.24, 11.28], [0.35, 6.28, 12.18], [4.57, 4.17, 12.32], [2.83, 7.46, 13.24], [1.92, 5.31, 13.31], [3.2, 7.37, 15.26], [2.25, 5.42, 15.33], [0.5, 6.28, 16.26], [4.73, 4.26, 16.41], [2.22, 7.33, 17.29], [3.07, 5.26, 17.31], [4.77, 6.25, 18.34], [0.52, 4.19, 18.35], [2.21, 5.21, 19.38], [3.06, 7.26, 19.37], [4.75, 4.15, 20.4], [0.52, 6.21, 20.4], [2.21, 7.22, 21.43], [3.06, 5.16, 21.43], [4.75, 6.16, 22.46], [0.51, 8.22, 22.46], [2.21, 5.11, 23.49], [3.05, 7.17, 23.49], [0.5, 6.13, 24.52], [4.76, 8.18, 24.52], [3.06, 5.05, 25.55], [2.2, 7.1, 25.57], [4.73, 6.05, 26.45], [0.36, 12.22, 2.12], [2.88, 9.15, 3.0], [2.03, 11.22, 3.03], [0.32, 10.23, 4.05], [4.58, 12.29, 4.05], [2.88, 11.27, 5.09], [2.04, 9.22, 5.09], [0.34, 12.32, 6.11], [4.57, 10.26, 6.11], [2.88, 9.25, 7.14], [2.03, 11.31, 7.14], [0.33, 10.3, 8.17], [4.57, 8.24, 8.17], [2.87, 11.35, 9.2], [2.03, 9.29, 9.2], [4.57, 10.33, 10.23], [0.32, 8.27, 10.24], [2.0, 11.4, 11.25], [2.87, 9.35, 11.28], [0.34, 10.4, 12.16], [4.59, 8.28, 12.31], [2.75, 11.55, 13.22], [1.89, 9.42, 13.31], [3.24, 11.53, 15.23], [2.27, 9.56, 15.32], [0.5, 10.37, 16.26], [4.74, 8.39, 16.4], [2.21, 11.45, 17.28], [3.07, 9.39, 17.3], [4.77, 10.37, 18.33], [0.51, 8.3, 18.34], [2.22, 9.32, 19.37], [3.05, 11.38, 19.37], [4.75, 8.27, 20.4], [0.52, 10.32, 20.4], [2.21, 11.33, 21.43], [3.06, 9.28, 21.43], [4.75, 10.28, 22.46], [0.51, 12.34, 22.46], [2.21, 9.23, 23.49], [3.05, 11.29, 23.49], [0.5, 10.25, 24.52], [4.76, 12.3, 24.52], [3.06, 9.17, 25.55], [2.2, 11.22, 25.57], [4.73, 10.16, 26.45], [0.36, 16.33, 2.12], [2.88, 13.27, 3.0], [2.03, 15.34, 3.03], [0.32, 14.34, 4.05], [4.58, 16.41, 4.05], [2.88, 15.39, 5.09], [2.04, 13.33, 5.09], [0.34, 16.44, 6.11], [4.57, 14.38, 6.11], [2.88, 13.37, 7.14], [2.03, 15.43, 7.14], [0.33, 14.42, 8.17], [4.57, 12.36, 8.17], [2.88, 15.46, 9.2], [2.03, 13.4, 9.2], [4.58, 14.44, 10.24], [0.31, 12.39, 10.23], [2.02, 15.51, 11.25], [2.87, 13.46, 11.29], [0.35, 14.52, 12.16], [4.56, 12.36, 12.36], [2.83, 15.68, 13.24], [1.87, 13.52, 13.31], [3.19, 15.58, 15.26], [2.26, 13.65, 15.33], [0.5, 14.5, 16.25], [4.74, 12.52, 16.42], [2.21, 15.56, 17.29], [3.07, 13.49, 17.32], [4.77, 14.48, 18.34], [0.51, 12.42, 18.34], [2.21, 13.44, 19.38], [3.05, 15.49, 19.37], [4.75, 12.38, 20.4], [0.52, 14.44, 20.4], [2.21, 15.45, 21.43], [3.06, 13.39, 21.43], [4.75, 14.4, 22.46], [0.51, 16.46, 22.46], [2.21, 13.34, 23.49], [3.05, 15.4, 23.49], [0.5, 14.36, 24.52], [4.76, 16.41, 24.52], [3.06, 13.28, 25.55], [2.2, 15.33, 25.57], [4.73, 14.28, 26.45], [-0.1, 3.28, 14.29]]}, "run_times": ["search for forms and paths on the learned potential PET-MAD, 2 runs (129 to 209 atoms): 25 to 2,783 s each on 16 vCPUs (Intel Xeon).", "r²SCAN relaxations of forms, paths and saddles in the DFT code, 14 runs (129 to 209 atoms): 14 to 237 s each on one H100.", "force constants on the learned potential PET-MAD, from which DFT's optimiser starts, 10 runs (129 to 209 atoms): 34 to 205 s each on 8 vCPUs (AMD EPYC, Intel Xeon).", "search for forms and paths on the learned potential PET-MAD, 17 runs (129 to 209 atoms): 2 to 1,715 s each on 8 vCPUs (AMD EPYC, Intel Xeon).", "r²SCAN single point, with a search for lower electronic states, in the DFT code, 8 runs (129 to 209 atoms): 43 to 513 s each on one H100.", "PBEsol stresses of the perfect crystal, for its lattice, in the DFT code (2 atoms): 7 s on 16 vCPUs (AMD EPYC).", "PBEsol single point, with a search for lower electronic states, in the DFT code, 6 runs (129 to 209 atoms): 27 to 42 s each on one H100.", "RPBE stresses of the perfect crystal, for its lattice, in the DFT code (2 atoms): 10 s on 16 vCPUs (AMD EPYC).", "RPBE single point, with a search for lower electronic states, in the DFT code, 6 runs (129 to 209 atoms): 25 to 58 s each on one H100.", "r²SCAN single point, with a search for lower electronic states, in the DFT code, 2 runs (128 to 208 atoms): 491 to 5,314 s each on 16 vCPUs (AMD EPYC).", "PBEsol single point, with a search for lower electronic states, in the DFT code, 2 runs (128 to 208 atoms): 308 to 922 s each on 16 vCPUs (AMD EPYC).", "RPBE single point, with a search for lower electronic states, in the DFT code, 2 runs (128 to 208 atoms): 261 to 1,080 s each on 16 vCPUs (AMD EPYC).", "r²SCAN relaxations of forms, paths and saddles in the DFT code, 4 runs (129 atoms): 542 to 3,660 s each on 8 vCPUs (AMD EPYC 9755, Intel Xeon)."]}